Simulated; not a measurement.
{"formula": "La2GaAl7", "space_group": "P4mm", "property": "orbital make-up of the electronic states", "method": {"name": "r²SCAN, with Löwdin's projections of the states", "program": "our DFT code", "known_error": "In our tests on 61 crystals, our DFT code and VASP agreed within 0.05 eV on a centre and 1 point on a share nine times in ten, but another choice of orbitals often changes a share by 10 to 60% of itself, and typically moves a centre by 0.1 eV, or by 0.3 for an early metal's d and 0.7 for a metal's p."}, "notes": ["Our DFT code projects the states on free atoms' orbitals, made orthogonal by Löwdin's method, and our own script averages over energy, so counts and shares are approximate.", "A shell's centre is the mean energy of the middle 80% of its filled states, over all its element's atoms, and its marks are the means around their 10% and 90% points. Its count includes its share of the bonds, so a formally empty shell has one too.", "Energies are from the Fermi level, and states are counted down to −12 eV, or −17 for La 5d, Ga 4s, Ga 4p and Al 3p. A shell may have gaps between its marks, so its centre is a mean and needn't be a level. Weight in a distant band can pull a mark far out, and the centre too.", "Densities of states are of both spins, and are converged to about 5%, except beside narrow peaks and in dips. Those at the Fermi level are averaged over about 0.1 eV, so beside a steep edge they take in its tail.", "The rest of the states lies in shells that aren't named, such as most elements' outer s, or in no orbital, as between the atoms. Most metals' empty p shells aren't projected on, so their neighbours' counts and shares take in part of that weight.", "The d shell of La is wide enough to take in part of the neighbours' states, so its weight in the filled states and at the Fermi level can be too high.", "The f shell of La is empty in the free atom, so its count is mixed in from other states, and its weight in the filled states and at the Fermi level depends much on the projection."], "values": {"filled_shells": {"La 5d": {"electrons_per_atom": 2.2, "centre_eV": -2.45, "lower_mark_eV": -6.5, "upper_mark_eV": -0.3}, "La 4f": {"electrons_per_atom": 0.2, "centre_eV": -1.33, "lower_mark_eV": -4.4, "upper_mark_eV": -0.1}, "Ga 4s": {"electrons_per_atom": 1.0, "centre_eV": -7.17, "lower_mark_eV": -9.5, "upper_mark_eV": -2.3}, "Ga 4p": {"electrons_per_atom": 2.3, "centre_eV": -3.32, "lower_mark_eV": -6.8, "upper_mark_eV": -1.0}, "Al 3p": {"electrons_per_atom": 2.1, "centre_eV": -3.53, "lower_mark_eV": -7.6, "upper_mark_eV": -1.1}}, "states_at_the_fermi_level_per_eV_per_atom": 0.49, "mean_states_per_eV_per_atom_in_ranges_from_the_fermi_level": {"−1.5 to 0 eV": 0.31, "−0.3 to 0 eV": 0.55, "0 to 0.3 eV": 0.43, "0 to 1.5 eV": 0.63}, "shares_at_the_fermi_level_percent": {"La 5d": 33, "Al 3p": 32, "La 4f": 7, "Ga 4p": 6, "Ga 4s": 3, "the rest": 20}, "states_at_the_fermi_level_per_eV_per_atom_of_its_element": {"La 5d": 0.8, "La 4f": 0.17, "Ga 4s": 0.16, "Ga 4p": 0.27, "Al 3p": 0.22}}, "structure": {"cell": {"a": 4.341, "c": 11.119}, "sites": [["La", "1a", 0, 0, 0], ["La", "1b", 0.5, 0.5, 0.4968], ["Ga", "1a", 0, 0, 0.6125], ["Al", "1a", 0, 0, 0.3848], ["Al", "1b", 0.5, 0.5, 0.1123], ["Al", "1b", 0.5, 0.5, 0.8812], ["Al", "2c", 0.5, 0, 0.2487], ["Al", "2c", 0.5, 0, 0.7457]], "relaxed_in": "r²SCAN", "starting_structure": "a guess, made by putting other elements into another crystal's structure, and relaxing or resizing it with learned potentials"}, "ground_state": {"method": "r²SCAN", "program": "our DFT code", "energy_above_hull_meV_per_atom": 3, "magnetic_order": "none"}, "notes_on_the_results": {"notes": ["Within 1.5 eV of the Fermi level the density of states, per eV and atom and averaged over about 0.1 eV, is highest (0.91) at the upper end of that range. Within 1.5 eV of the Fermi level it is lowest (0.18) at −1.00 eV."]}, "run_times": {"this_property": ["Our DFT code, r²SCAN single point with density of states (10 atoms, 256 k-points, 1,350-point k-mesh for the density of states): 20 s on 16 vCPUs (AMD EPYC)."]}}